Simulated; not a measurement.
{"formula": "Pd8In2P", "space_group": "P4/mmm", "property": "plasma frequency and Fermi velocity", "method": {"name": "r²SCAN", "program": "The DFT code and BoltzTraP2 26.3.1", "known_error": "In our tests on 28 metals, its plasma frequencies missed the measured ones by 13% in the median and were mostly too high, most of all in the magnets Fe and FeSn, at 1.7 and 2.6 times the measured."}, "notes": ["BoltzTraP2 interpolated the bands from 300 irreducible k-points. The sums over the Fermi surface are at 300 K, without spin–orbit coupling. The plasma frequency is Drude's, unscreened. All electrons are taken to have one mean free path λ, which isn't calculated. Correlations that make electrons heavier are left out."], "values": {"plasma_frequency_eV": 3.71, "rms_fermi_velocity_1e5_m_per_s": 5.85, "resistivity_times_mean_free_path_1e-16_ohm_m2": 22.6, "lowest_plasma_frequency_eV": 2.79, "highest_plasma_frequency_eV": 4.09, "resistivity_times_mean_free_path_along_best_axis_1e-16_ohm_m2": 19.2, "resistivity_times_mean_free_path_along_worst_axis_1e-16_ohm_m2": 35.2}, "structure": {"cell": {"a": 3.958, "c": 11.005}, "sites": [["Pd", "2e", 0, 0.5, 0.5], ["Pd", "2g", 0, 0, 0.3149], ["Pd", "4i", 0, 0.5, 0.1268], ["In", "2h", 0.5, 0.5, 0.3164], ["P", "1a", 0, 0, 0]], "relaxed_in": "r²SCAN", "starting_structure": "a guess, made by putting other elements into a structure that a learned potential had relaxed, and scaling its cell"}, "ground_state": {"method": "r²SCAN", "program": "dft", "energy_above_hull_meV_per_atom": 6, "magnetic_order": "none"}, "notes_on_the_results": {"notes": ["The plasma frequency is 4.09 eV in the ab plane and 2.79 along c, with a root mean square of 3.71. On their own k-mesh, these sums have 0.24 states per eV and atom at the Fermi level.", "The resistivity times λ is 19.2 × 10⁻¹⁶ Ω m² in the ab plane and 35.2 along c, with a harmonic mean of 22.6."]}, "run_times": {"this_property": ["r²SCAN single point with band energies (11 atoms, 256 k-points, bands at 56 k-points): 30 s on 4 vCPUs (Intel Xeon).", "r²SCAN single point with band energies, 4 runs (11 atoms, 256 k-points): from 8 s (bands at 126 k-points) to 20 s (bands at 320 k-points) on 16 vCPUs (AMD EPYC), summing to 54 s.", "BoltzTraP2, band interpolation and Boltzmann transport, 3 runs (11 atoms): from 6 s (8 bands, 126 irreducible k-points) to 8 s (7 bands, 56 irreducible k-points) on 4 vCPUs (Intel Xeon), summing to 20 s.", "Together these used 18 vCPU-minutes."]}}